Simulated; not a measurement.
{"reaction": "Ru(CH2CHCH2)2(cod) + Si2H6 → Ru(CH2CHCH2)(SiH3)(cod) + SiH3CH2CHCH2", "what": "Silylation in the gas: CH2CHCH2 on Ru changes places with SiH3 on the Si of Si2H6.", "abbreviations": {"cod": "1,5-cyclooctadiene, C8H12", "CH2CHCH2": "allyl"}, "about": "One reaction of two uncharged molecules in the gas. The first is a precursor for atomic layer or chemical vapour deposition, a fragment of one or the product of its earlier exchanges, and the other a co-reactant, etchant, by-product or radical that it may meet. Such reactions run where doses overlap, and are only analogues of those on a surface. The reaction was listed by rule, so the same pair may react faster in another way, and its molecules may never have been made. Each is taken as a monomer, though some, such as BH3 and many of Al's, dimerise. Formulas show which atoms are joined, and no multiple bonds.", "method": {"program": "PySCF 2.15.1, in Gaussian basis sets with density fitting. Elements beyond Kr have scalar-relativistic core potentials, and lighter ones no relativity.", "search": "The learned potential OrbMol-v2 searched each molecule's shapes, conformers and spins. It sought the path from random guesses with the bonds half made, and by drawing the free molecules together, and followed each saddle down on both sides. Isomers of one complex are taken to interconvert freely.", "structures": "The lowest few forms of each molecule and the lowest path's saddles were relaxed in ωB97X-D3(BJ), in def2-TZVP with def2-SVP on C and H. So were that path's intermediates, and the reactants' complex and the deepest one where the potential binds them by over 34 kJ/mol, in one whole spin. That functional also gave the harmonic vibrations (by finite differences), the dipoles, the Mayer bond orders and the Hirshfeld charges, whose free atoms are spherical, spin-restricted Hartree–Fock ones.", "energies": "Single points on those structures in def2-TZVPD, with no counterpoise correction. ωB97M-V is the main method, and each molecule has the spin that is lowest in it. Open shells are unrestricted, and so is a singlet saddle, pair's complex or molecule with a partly filled d shell, where ωB97X-D3(BJ) finds that lower. Those states were tested for stability only in that functional, from which the others start. The d⁰ molecules of Cr, Ru and Os were tested too, unless a doubt says otherwise, but are taken as open shells only where all four functionals prefer that by 8 kJ/mol or more, since exact exchange favours it. Other singlet molecules are restricted and untested. r²SCAN has no exact exchange, and usually puts barriers too low. Spin–orbit coupling is left out, but for the levels of free O, OH and halogen atoms, which are from separate first-order PBE0 runs in our DFT code.", "thermal_terms": "Ideal gases at 1 bar, of rigid rotors with unscaled harmonic vibrations, each in one conformer. The entropy of modes under about 100 cm⁻¹ is damped by Grimme's formula. All the methods share these terms.", "rates": "Transition-state theory from the free reactants over each saddle, with Eckart's tunnelling. That is in series with their meeting, as hard spheres 5 Å across, and with the products' parting, by detailed balance with such a meeting (or for a single product, with its falling apart at kT/h). They're forward rates, in the limit of high pressure, with any complex in a steady state. An error of 10 kJ/mol changes one eightfold at 300 °C. The shared entropies' error can be tenfold too, and isn't in the spread."}, "known_errors": ["Against measurements on small molecules, ωB97M-V missed three of our five marks. Its reaction enthalpies are off by 7 kJ/mol on average (8%) in 27 cases with no transition metal, which passed, and by 20 (24%) in 14 with one, which missed. Its 16 rates of abstraction are off threefold on average, which passed. Its 12 other rates are off twentyfold, and their changes between like cases by 106%, which missed. The worst are its only two of transition metals: Ti(NMe2)4 with NH3 is ten million times too slow, for no known reason, and Fe(CO)4 with H2, which changes spin, 20,000 times too fast. Its 20 activation energies are off by 7 kJ/mol (42%), which missed. In that order CCSD(T), which lacks that Ti case, is off by 6%, 16%, elevenfold, eightfold and 21%. Four more cases have no calculated rate. Nearly all the rates are of silanes and germanes, and none is of Mo, W, Ru, Rh or Ir, nor of an exchange between centres, a silylation, an addition to an oxo or a transfer of O.", "In 47 random cases with a rate, most of them small, a separate search from other random starts gave one over ten times higher in 1 (2%), by 300,000 times, and over ten times lower in 2.", "DFT refines only the potential's lowest saddle for a stage, unless that fails. "], "molecules": {"Ru(CH2CHCH2)2(cod)": {"spin": "singlet", "reacting_bonds": ["Ru–C 2.17 Å, order 0.49; summed over that group's 3 donor atoms, 1.85"], "charges_e": ["Ru +0.40"], "dipole_D": 0.11, "symmetry_number": 2}, "Si2H6": {"spin": "singlet", "reacting_bonds": ["Si–Si 2.33 Å, order 0.95"], "charges_e": ["Si +0.20"], "dipole_D": 0.0, "symmetry_number": 6}, "Ru(CH2CHCH2)(SiH3)(cod)": {"spin": "singlet", "reacting_bonds": ["Ru–Si 2.30 Å, order 1.05"], "charges_e": ["Ru +0.31"], "dipole_D": 3.06, "symmetry_number": 1}, "SiH3CH2CHCH2": {"spin": "singlet", "reacting_bonds": ["Si–C 1.88 Å, order 1.03"], "charges_e": ["Si +0.31"], "dipole_D": 0.57, "symmetry_number": 1}}, "reaction_enthalpy_at_298_K_kJ_mol": {"ωB97M-V": 18.8, "PW6B95-D3(BJ)": 21.3, "PBE0-D3(BJ)": 19.6, "r²SCAN-D4": 21.2, "range": "2.5 kJ/mol, 12% of their mean size", "signs": "agree"}, "of_which_zero_point_kJ_mol": -6.6, "reaction_entropy_at_298_K_J_mol_K": 58.6, "ωB97M-V_reaction_free_energy_at_1_bar_kJ_mol": {"100 °C": -2.5, "200 °C": -7.6, "300 °C": -12.6, "400 °C": -17.4}, "paths": [{"whole_spin": "singlet", "tries": 232, "path": "The lowest that one search found. A lower one may exist.", "another_search": "Those tries were in two searches, of which the other gave a path that DFT didn't confirm whole.", "stages": [{"saddle_between": "the reactants' complex and the products' complex, by descents on the potential, whose saddle is like this one", "imaginary_mode_cm-1": "112i", "enthalpy_over_the_free_reactants_at_298_K_kJ_mol": {"ωB97M-V": 108.9, "PW6B95-D3(BJ)": 108.0, "PBE0-D3(BJ)": 112.8, "r²SCAN-D4": 122.4, "range": "14.4 kJ/mol, 13% of their mean size", "signs": "agree"}, "of_which_zero_point_kJ_mol": 2.4, "entropy_at_298_K_J_mol_K": -153.2, "parting": ["Ru–C 2.19 Å, order 0.56; summed over that group's 3 donor atoms, 1.14", "Si–Si 3.65 Å, order 0.02"], "forming": ["Ru–Si 2.38 Å, order 0.91", "Si–C 1.92 Å, order 0.99"], "other_bonds_between_the_two": ["Ru–Si 3.11 Å, order 0.13"], "charge_on_the_first_reactants_atoms_e": 0.14, "structure_Å": "Ru 0.00 0.00 0.00; C -1.26 -2.37 -0.72; H -2.12 -2.89 -1.17; H -0.44 -3.10 -0.70; C -0.93 -1.19 -1.59; H -1.80 -0.65 -1.98; C 0.32 -0.92 -2.12; H 0.41 -0.14 -2.89; H 1.15 -1.62 -2.06; C 0.45 1.99 -0.58; H 1.20 2.12 -1.37; H 0.59 2.65 0.28; C -0.86 1.62 -1.00; H -1.07 1.43 -2.06; C -1.79 1.25 0.00; H -1.92 1.88 0.88; H -2.73 0.78 -0.32; C 2.23 -0.05 0.59; H 2.17 0.52 1.51; C 1.73 -1.34 0.68; H 1.24 -1.53 1.64; C 2.24 -2.63 0.04; H 2.11 -3.41 0.81; H 1.62 -2.97 -0.81; C 3.72 -2.61 -0.39; H 4.30 -1.98 0.30; H 4.12 -3.63 -0.27; C 3.93 -2.21 -1.83; H 4.22 -3.02 -2.51; C 3.75 -1.01 -2.40; H 3.92 -0.96 -3.49; C 3.35 0.31 -1.81; H 4.06 1.06 -2.22; H 2.38 0.59 -2.24; C 3.32 0.53 -0.30; H 4.28 0.22 0.14; H 3.28 1.62 -0.14; Si -0.18 0.79 2.23; H 0.08 2.26 2.42; H 0.79 0.13 3.18; H -1.51 0.56 2.88; Si -1.92 -2.20 1.06; H -0.93 -1.85 2.10; H -2.36 -3.59 1.37; H -3.11 -1.31 1.13"}], "lowest_complexes_found": [{"what": "the products' complex", "enthalpy_over_the_free_reactants_at_298_K_kJ_mol": {"ωB97M-V": -42.1, "PW6B95-D3(BJ)": -34.0, "PBE0-D3(BJ)": -36.4, "r²SCAN-D4": -21.0, "range": "21.1 kJ/mol, 63% of their mean size", "signs": "agree"}, "entropy_at_298_K_J_mol_K": -168.5, "parting": ["Ru–C 2.19 Å, order 0.68; summed over that group's 3 donor atoms, 1.12", "Si–Si 4.77 Å, order 0.00"], "forming": ["Ru–Si 2.42 Å, order 0.79", "Si–C 1.88 Å, order 1.03"], "other_bonds_between_the_two": ["C–Si 2.64 Å, order 0.20", "C–Si 2.69 Å, order 0.14"], "charge_on_the_first_reactants_atoms_e": 0.12}, {"what": "a partly reacted form", "enthalpy_over_the_free_reactants_at_298_K_kJ_mol": {"ωB97M-V": 35.8, "PW6B95-D3(BJ)": 33.9, "PBE0-D3(BJ)": 42.2, "r²SCAN-D4": 59.7, "range": "25.8 kJ/mol, 60% of their mean size", "signs": "agree"}, "entropy_at_298_K_J_mol_K": -164.1, "parting": ["Ru–C 2.21 Å, order 0.46; summed over that group's 3 donor atoms, 1.75", "Si–Si 2.79 Å, order 0.26"], "forming": ["Ru–Si 2.44 Å, order 0.75", "Si–C 2.56 Å, order 0.20"], "other_bonds_between_the_two": ["Ru–Si 2.42 Å, order 0.76"], "charge_on_the_first_reactants_atoms_e": 0.31}]}], "rates": {"caution": "Some of these results are doubtful; see the notes after them.", "°C": [100, 200, 300, 400], "log10_rate_constant_cm3_per_molecule_and_s": {"ωB97M-V": [-29.8, -26.4, -24.3, -22.7], "PW6B95-D3(BJ)": [-29.6, -26.3, -24.2, -22.6], "PBE0-D3(BJ)": [-30.3, -26.9, -24.6, -23.0], "r²SCAN-D4": [-31.7, -27.9, -25.5, -23.8], "range": [2.1, 1.6, 1.3, 1.2]}, "ωB97M-V_log10_chance_per_collision": [-20.2, -17.0, -14.8, -13.3], "ωB97M-V_limited_at_300_°C_by": "a saddle", "ωB97M-V_tunnelling_factor_at_the_highest_saddle": [1.0, 1.0, 1.0, 1.0], "notes_on_the_results": {"caution": ["The other search's path has no rate, and may lie lower, so the real rate may be far higher than the one given."]}}, "doubts": ["Some of these results are doubtful; see the notes after them."], "notes_on_the_results": {"doubts": ["On the potential the singlet saddle's descent towards the reactants stops in a strained form, about 61 kJ/mol over them. The way between the two wasn't sought, so the barrier may be higher.", "Only one of the two searches found the lowest saddle on the potential, which isn't the one here, and it found no other near it. So this pair's saddles are easily missed, and a far lower one may exist.", "The other search's path has no rate, and may lie lower, so the real rate may be far higher than the one given."]}, "run_times": ["search over shapes, conformers and spins, with the learned potential OrbMol-v2, 2 runs (33 to 37 atoms): 225 to 252 s each on 16 vCPUs (AMD EPYC).", "ωB97X-D3(BJ) relaxations and vibrations, and single points in four functionals, in PySCF, 2 runs (33 to 37 atoms): 7,292 to 7,567 s each on 16 vCPUs (AMD EPYC).", "search over shapes, conformers and spins, with the learned potential OrbMol-v2, 2 runs (8 to 12 atoms): 16 to 20 s each on 4 vCPUs (Intel Xeon).", "ωB97X-D3(BJ) relaxations and vibrations, and single points in four functionals, in PySCF, 2 runs (8 to 12 atoms): 60 to 223 s each on 4 vCPUs (AMD EPYC, Intel Xeon).", "search for a reaction's path, with the learned potential OrbMol-v2 (45 atoms): 6,806 s on 16 vCPUs (AMD EPYC).", "ωB97X-D3(BJ) saddle search and vibrations, and single points in four functionals, in PySCF, 3 runs (45 atoms): 8,806 to 42,816 s each on 32 vCPUs (AMD EPYC, Intel Xeon).", "ωB97X-D3(BJ) relaxation of a complex, its vibrations, and single points in four functionals, in PySCF, 3 runs (45 atoms): 18,740 to 24,602 s each on 32 vCPUs (AMD EPYC, Intel Xeon).", "search for a reaction's path, with the learned potential OrbMol-v2 (45 atoms): 3,065 s on 32 vCPUs (Intel Xeon)."]}